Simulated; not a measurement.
{"subject": "Diffusion of O as an interstitial along the (113) twin boundary of TiSi2 (C54)", "series": ["Interstitials diffusing along the (113) twin boundary of TiSi2 (C54), in which the moving element changes", "Diffusion of O as an interstitial along grain boundaries of TiSi2 (C54), in which the boundary changes"], "method": "Plane-wave PAW r²SCAN, at a cutoff of 540 eV, with no spin–orbit coupling, zero-point energy, tunnelling or entropy. The periodic cell has 144 sites and one defect, 8.3 Å from its images. Its size is fixed, as are the atoms at its second boundary, 14.3 Å away. The perfect crystal's cell has 96 sites, and meshes that are about as dense. A learned potential proposed the defect's forms and the hops between them, some of several atoms at once, within about 4.5 Å of the boundary. An optimiser of ours then relaxed on r²SCAN's forces the forms that might be lowest, and the forms and saddles of the lowest routes, aiming at 0.03 eV/Å, on 5 k-points and with a Gaussian smearing of 0.25 eV. Those runs had no spin. Hops in which atoms pass from site to site in a ring round the cell, or that take an antisite about half its width from the rest of the defect, were left out. Each relaxed hop was traced from end to end, in steps that move no atom by more than about 1 Å, so a short one may have no points but its ends and its top. No frequencies were calculated. Each energy is a single point on 28 k-points, with a search for lower electronic states, extrapolated from a smearing of 0.15 eV. There the program solves a few k-points and interpolates to the rest, and the search's trials take a coarser mesh. The other methods are such single points on r²SCAN's deciding structures, on 28 k-points, scaled to their own volume of TiSi2: PBEsol (510 eV, lengths × 0.996) and RPBE (510 eV, lengths × 1.0114). Lengths, charges and moments are r²SCAN's. A route is a chain of hops that carries O on without end, at least partly along the named direction, and its migration barrier is its highest point over that defect's lowest form. Each migration barrier counts from the lowest state in its own cell, so where the boundary binds the mover it can have a higher one than the crystal and still carry more.", "known_errors": "In random cases without a gap, a second search, twice as hard and on another potential, changed the easiest direction's value by 0.03 eV on average (2% of the mean value), and by over 0.1 eV in 4 of 32, and the other direction's by 0.02 eV on average (1% of the mean value), and by over 0.1 eV in 3 of 32. In tests, mostly of metals' grain boundaries, a new search in a cell of about twice the area changed the easiest direction's value by 0.15 eV on average (8% of the mean value), and by over 0.1 eV in 7 of 12, and the other direction's by 0.13 eV on average (6% of the mean value), and by over 0.1 eV in 3 of 11. One ordered boundary or interface at 0 K isn't a real one, which is more disordered and has many routes.", "lab_check": "Too few measurements could be compared to pass or fail our migration barriers in conducting compounds. The mean error of r²SCAN was 1.56 eV for 3 loosely measured activation energies of guests in films of TiN (205% of their size, with all of ours too high). Such measurements disagree widely, and a film may have open gaps between its grains.", "clean_boundary": {"method": "r²SCAN", "crystal": "C54", "disorientation_deg": 68.98, "energy_J_m2": 1.369, "excess_volume_A": 0.21, "roomiest_hole_radius_A": 2.13, "roomiest_hole_radius_in_the_bulk_A": 1.74, "repeat_in_coincidence_cells": 1, "found_by": "A search of 7,218 trials on interatomic potentials, ranked by the learned PET-MAD, varied the grains' slide, the boundary's number of atoms and its repeat, at the crystal's composition. r²SCAN relaxed the lowest candidates, and this is the lowest of those that ended soundly, or the simplest that ties with it. Another form lies within 3% of its energy."}, "doubts": ["Some of these results are doubtful; see the notes after them."], "in_the_perfect_crystal": [{"defect": "O as an interstitial", "searched": {"PET-MAD": {"starts": 45, "forms": 6, "paths": 210}, "r²SCAN": {"forms": 4, "paths": 4, "further_tops_looked_at": 14}}, "forms": [{"form": "A", "O": {"neighbours_A": {"Si": [1.75, 1.76], "Ti": [1.94]}, "next_atom_beyond_those_A": 2.35, "Voronoi_volume_A3": 9.5, "Bader_charge_e": -1.71}, "over_the_lowest_form_eV": {"r²SCAN": 0.0}}, {"form": "B", "O": {"neighbours_A": {"Si": [1.68, 1.68]}, "next_atom_beyond_those_A": 2.24, "Voronoi_volume_A3": 9.8, "Bader_charge_e": -1.77}, "over_the_lowest_form_eV": {"r²SCAN": 0.04}}, {"form": "C", "O": {"neighbours_A": {"Si": [1.77, 1.79], "Ti": [1.97, 2.0]}, "next_atom_beyond_those_A": 2.73, "Voronoi_volume_A3": 9.6, "Bader_charge_e": -1.69}, "over_the_lowest_form_eV": {"r²SCAN": 0.13}}, {"form": "D", "O": {"neighbours_A": {"Si": [1.65], "Ti": [1.86]}, "next_atom_beyond_those_A": 2.32, "Voronoi_volume_A3": 9.9, "Bader_charge_e": -1.52}, "over_the_lowest_form_eV": {"r²SCAN": 0.37}}], "main_hops": [{"hop": 1, "between_forms": ["C", "C"], "atoms_that_move_A": [["O", 1.17]], "O_at_the_top": {"neighbours_A": {"Si": [1.77, 1.79], "Ti": [1.97, 2.0]}, "next_atom_beyond_those_A": 2.73, "Voronoi_volume_A3": 9.6, "Bader_charge_e": -1.69}, "top": "Its higher end, as no barrier was found between the two.", "top_over_its_two_ends_eV": {"r²SCAN": [0.0, 0.0]}, "top_over_the_lowest_form_eV": {"r²SCAN": 0.13}}, {"hop": 2, "between_forms": ["C", "D"], "atoms_that_move_A": [["O", 0.96]], "O_at_the_top": {"neighbours_A": {"Si": [1.66], "Ti": [1.87, 2.08]}, "next_atom_beyond_those_A": 2.36, "Voronoi_volume_A3": 10.0, "Bader_charge_e": -1.52}, "top_over_its_two_ends_eV": {"r²SCAN": [0.33, 0.09]}, "top_over_the_lowest_form_eV": {"r²SCAN": 0.46}}], "lowest_route_in_any_direction": {"hops_in_a_repeat": 6, "repeat_A": 4.78, "highest_hop": 2, "migration_barrier_eV": {"r²SCAN": 0.46, "PBEsol": 0.36, "RPBE": 0.35}}}], "at_the_boundary": [{"defect": "O as an interstitial", "searched": {"PET-MAD": {"starts": 224, "forms": 115, "paths": 1200}, "r²SCAN": {"forms": 32, "paths": 35, "further_tops_looked_at": 158}}, "forms": [{"form": "A", "O": {"height_A": 0.31, "neighbours_A": {"Si": [1.76], "Ti": [1.97, 2.1, 2.2]}, "next_atom_beyond_those_A": 2.68, "Voronoi_volume_A3": 10.7, "Bader_charge_e": -1.51}, "over_the_lowest_form_eV": {"r²SCAN": 0.0}}, {"form": "B", "O": {"height_A": 0.62, "neighbours_A": {"Si": [1.74], "Ti": [1.99, 2.14, 2.23]}, "next_atom_beyond_those_A": 2.61, "Voronoi_volume_A3": 10.6, "Bader_charge_e": -1.54}, "over_the_lowest_form_eV": {"r²SCAN": 0.24}}, {"form": "C", "O": {"height_A": 0.5, "neighbours_A": {"Si": [1.72, 1.83], "Ti": [2.22, 2.22]}, "next_atom_beyond_those_A": 2.74, "Voronoi_volume_A3": 10.5, "Bader_charge_e": -1.69}, "over_the_lowest_form_eV": {"r²SCAN": 0.89}}, {"form": "D", "O": {"height_A": 1.64, "neighbours_A": {"Si": [1.68], "Ti": [1.94, 1.95]}, "next_atom_beyond_those_A": 2.65, "Voronoi_volume_A3": 11.6, "Bader_charge_e": -1.52}, "atoms_between_sites": ["O", "Si", "Si", "Si", "Si"], "host_atoms_well_off_their_sites": 4, "over_the_lowest_form_eV": {"r²SCAN": 0.95}}, {"form": "E", "O": {"height_A": 0.06, "neighbours_A": {"Si": [1.73, 1.78], "Ti": [2.13, 2.13]}, "next_atom_beyond_those_A": 2.94, "Voronoi_volume_A3": 11.0, "Bader_charge_e": -1.7}, "atoms_between_sites": ["O", "Si"], "host_atoms_well_off_their_sites": 1, "over_the_lowest_form_eV": {"r²SCAN": 0.96}}, {"form": "F", "O": {"height_A": 0.49, "neighbours_A": {"Si": [1.72, 1.81]}, "next_atom_beyond_those_A": 2.13, "Voronoi_volume_A3": 11.6, "Bader_charge_e": -1.69}, "atoms_between_sites": ["O", "Si"], "host_atoms_well_off_their_sites": 1, "over_the_lowest_form_eV": {"r²SCAN": 1.12}}, {"form": "G", "O": {"height_A": 0.96, "neighbours_A": {"Si": [1.66], "Ti": [2.01, 2.06]}, "next_atom_beyond_those_A": 2.71, "Voronoi_volume_A3": 12.5, "Bader_charge_e": -1.53}, "antisites": ["O on Si"], "atoms_between_sites": ["Si", "Si", "Si", "Si"], "host_atoms_well_off_their_sites": 4, "over_the_lowest_form_eV": {"r²SCAN": 1.12}}, {"form": "H", "O": {"height_A": 0.63, "neighbours_A": {"Si": [1.75, 1.76]}, "next_atom_beyond_those_A": 2.2, "Voronoi_volume_A3": 11.2, "Bader_charge_e": -1.68}, "atoms_between_sites": ["O", "Si", "Si", "Si", "Si"], "host_atoms_well_off_their_sites": 4, "over_the_lowest_form_eV": {"r²SCAN": 1.41}}, {"form": "I", "O": {"height_A": 0.07, "neighbours_A": {"Si": [1.72, 1.76], "Ti": [1.99]}, "next_atom_beyond_those_A": 2.29, "Voronoi_volume_A3": 11.0}, "atoms_between_sites": ["O", "Si"], "host_atoms_well_off_their_sites": 1, "over_the_lowest_form_eV": {"r²SCAN": 1.42}}, {"form": "J", "O": {"height_A": 0.33, "neighbours_A": {"Si": [1.71, 1.81], "Ti": [1.95]}, "next_atom_beyond_those_A": 2.62, "Voronoi_volume_A3": 11.0, "Bader_charge_e": -1.66}, "atoms_between_sites": ["O", "Si"], "host_atoms_well_off_their_sites": 1, "over_the_lowest_form_eV": {"r²SCAN": 1.49}}, {"form": "K", "O": {"height_A": 0.97, "neighbours_A": {"Si": [1.77, 1.77], "Ti": [1.98]}, "next_atom_beyond_those_A": 2.78, "Voronoi_volume_A3": 11.6, "Bader_charge_e": -1.65}, "atoms_between_sites": ["O", "Si", "Si"], "host_atoms_well_off_their_sites": 2, "over_the_lowest_form_eV": {"r²SCAN": 1.65}}], "main_hops": [{"hop": 1, "between_forms": ["D", "H"], "atoms_that_move_A": [["O", 1.49]], "O_at_the_top": {"height_A": 0.63, "neighbours_A": {"Si": [1.75, 1.76]}, "next_atom_beyond_those_A": 2.2, "Voronoi_volume_A3": 11.2, "Bader_charge_e": -1.68}, "top": "Its higher end, as no barrier was found between the two.", "top_over_its_two_ends_eV": {"r²SCAN": [0.45, 0.0]}, "top_over_the_lowest_form_eV": {"r²SCAN": 1.41}}, {"hop": 2, "between_forms": ["E", "B"], "atoms_that_move_A": [["O", 2.15], ["Si", 0.86]], "O_at_the_top": {"height_A": 0.38, "neighbours_A": {"Si": [1.75], "Ti": [1.94, 1.97]}, "next_atom_beyond_those_A": 2.58, "Voronoi_volume_A3": 11.2, "Bader_charge_e": -1.49}, "top_over_its_two_ends_eV": {"r²SCAN": [0.49, 1.21]}, "top_over_the_lowest_form_eV": {"r²SCAN": 1.45}}, {"hop": 3, "between_forms": ["G", "D"], "atoms_that_move_A": [["O", 1.89]], "O_at_the_top": {"height_A": 1.3, "neighbours_A": {"Si": [1.77, 2.3], "Ti": [1.92, 2.0]}, "next_atom_beyond_those_A": 2.86, "Voronoi_volume_A3": 11.1, "Bader_charge_e": -1.47}, "top_over_its_two_ends_eV": {"r²SCAN": [0.39, 0.56]}, "top_over_the_lowest_form_eV": {"r²SCAN": 1.51}}, {"hop": 4, "between_forms": ["E", "I"], "atoms_that_move_A": [["Si", 1.57]], "Si_at_the_top": {"height_A": 1.36, "neighbours_A": {"O": [1.69]}, "next_atom_beyond_those_A": 2.33, "Voronoi_volume_A3": 13.0, "Bader_charge_e": 0.25}, "top_over_its_two_ends_eV": {"r²SCAN": [0.6, 0.14]}, "top_over_the_lowest_form_eV": {"r²SCAN": 1.56}}, {"hop": 5, "between_forms": ["J", "C"], "atoms_that_move_A": [["O", 1.23], ["Si", 0.98]], "O_at_the_top": {"height_A": 0.28, "neighbours_A": {"Si": [1.67], "Ti": [1.87]}, "next_atom_beyond_those_A": 2.22, "Voronoi_volume_A3": 11.5, "Bader_charge_e": -1.51}, "top_over_its_two_ends_eV": {"r²SCAN": [0.09, 0.69]}, "top_over_the_lowest_form_eV": {"r²SCAN": 1.58}}, {"hop": 6, "between_forms": ["H", "J"], "atoms_that_move_A": [["Si", 1.5], ["O", 1.33], ["Si", 1.15]], "O_at_the_top": {"height_A": 0.64, "neighbours_A": {"Si": [1.74, 1.78], "Ti": [2.15, 2.24]}, "next_atom_beyond_those_A": 2.76, "Voronoi_volume_A3": 10.6, "Bader_charge_e": -1.71}, "top_over_its_two_ends_eV": {"r²SCAN": [0.19, 0.11]}, "top_over_the_lowest_form_eV": {"r²SCAN": 1.59}}, {"hop": 7, "between_forms": ["K", "F"], "atoms_that_move_A": [["O", 1.38]], "O_at_the_top": {"height_A": 0.97, "neighbours_A": {"Si": [1.77, 1.77], "Ti": [1.98]}, "next_atom_beyond_those_A": 2.78, "Voronoi_volume_A3": 11.6, "Bader_charge_e": -1.65}, "top": "Its higher end, as no barrier was found between the two.", "top_over_its_two_ends_eV": {"r²SCAN": [0.0, 0.53]}, "top_over_the_lowest_form_eV": {"r²SCAN": 1.65}}, {"hop": 8, "between_forms": ["I", "K"], "atoms_that_move_A": [["O", 1.22]], "O_at_the_top": {"height_A": 0.9, "neighbours_A": {"Si": [1.77, 1.89, 2.14], "Ti": [2.03]}, "next_atom_beyond_those_A": 2.85, "Voronoi_volume_A3": 11.0, "Bader_charge_e": -1.66}, "top_over_its_two_ends_eV": {"r²SCAN": [0.39, 0.16]}, "top_over_the_lowest_form_eV": {"r²SCAN": 1.81}}], "lowest_route_along_[1-10]": {"hops_in_a_repeat": 7, "repeat_A": {"[1-10]": 4.76, "normal to [1-10]": 0.0}, "highest_hop": 6, "migration_barrier_eV": {"r²SCAN": 1.59, "PBEsol": 1.65, "RPBE": 1.55}}, "lowest_route_along_the_normal_to_[1-10]": {"hops_in_a_repeat": 9, "repeat_A": {"[1-10]": 1.16, "normal to [1-10]": 7.52}, "highest_hop": 8, "migration_barrier_eV": {"r²SCAN": 1.81, "PBEsol": 1.72, "RPBE": 1.62}}}], "result": {"in the perfect crystal": {"migration_barrier_eV": {"r²SCAN": 0.46, "PBEsol": 0.36, "RPBE": 0.35}}, "along [1-10]": {"migration_barrier_eV": {"r²SCAN": 1.59, "PBEsol": 1.65, "RPBE": 1.55}}, "along the normal to [1-10]": {"migration_barrier_eV": {"r²SCAN": 1.81, "PBEsol": 1.72, "RPBE": 1.62}}, "segregation_energy_eV_negative_if_bound": {"r²SCAN": -2.11, "PBEsol": -2.05, "RPBE": -1.97}, "easiest_top_over_the_lowest_state_in_the_perfect_crystal_eV": {"r²SCAN": -0.51, "PBEsol": -0.4, "RPBE": -0.42}, "easiest_direction_less_the_perfect_crystal_eV": {"r²SCAN": 1.13, "PBEsol": 1.29, "RPBE": 1.2}, "agreement": "The methods agree on the sign. In r²SCAN, PBEsol and RPBE the migration barrier is higher along the boundary. They span 0.16 eV, or 12% of the largest.", "with_the_segregation_energy_counted": {"about": "That difference plus the segregation energy is the change in the activation energy of the flux that this defect carries, while it's dilute and in equilibrium with the perfect crystal. A strongly bound one soon fills its sites, and then gains less. Another defect may carry more.", "easiest_direction_less_the_perfect_crystal_eV": {"r²SCAN": -0.97, "PBEsol": -0.76, "RPBE": -0.77}, "agreement": "The methods agree on the sign. In r²SCAN, PBEsol and RPBE that flux has a lower activation energy along the boundary. They span 0.21 eV, or 22% of the largest."}, "log10_rates": {"about": "The common logarithm of (kT/h) exp(−E/kT), per second, with that migration barrier as E. The prefactor is assumed, and entropies and correlation are left out, so it may be off by a few powers of ten. It's for a defect that is already there.", "at_100_C": {"easiest direction": {"r²SCAN": -8.6, "PBEsol": -9.4, "RPBE": -8.0, "spread": 1.4}, "perfect crystal": {"r²SCAN": 6.7, "PBEsol": 8.0, "RPBE": 8.2, "spread": 1.5}}, "at_400_C": {"easiest direction": {"r²SCAN": 1.2, "PBEsol": 0.8, "RPBE": 1.5, "spread": 0.7}, "perfect crystal": {"r²SCAN": 9.7, "PBEsol": 10.5, "RPBE": 10.5, "spread": 0.8}}}}, "structures": {"of": "O as an interstitial, at the boundary, relaxed in r²SCAN", "cell_A": [[9.5151, 0.0, 0.0], [3.6002, 7.5218, 0.0], [0.0, 0.0, 28.5201]], "boundary_at_z_A": 14.26, "symbols": "Si Si Si Ti Ti Si Si Ti Si Ti Si Si Si Ti Ti Si Si Ti Si Ti Si Si Si Si Ti Ti Si Si Si Si Ti Ti Si Si Si Si Ti Ti Si Si Si Si Ti Ti Si Si Si Si Ti Si Ti Si Si Si Ti Ti Si Si Si Si Ti Ti Si Si Si Si Ti Ti Si Si Si Si Ti Ti Si Si Si Si Ti Ti Si Si Si Si Si Si Ti Ti Si Si Si Si Ti Ti Si Si Si Si Ti Ti Si Si Si Si Ti Ti Si Si Si Si Ti Si Ti Si Si Si Ti Ti Si Si Si Si Ti Ti Si Si Si Si Ti Ti Si Si Si Si Ti Ti Si Si Si Si Ti Ti Si Si O", "lowest_form_A": [[0.09, 6.03, 0.62], [2.33, 2.71, 0.8], [2.41, 7.12, 0.99], [-0.02, 3.61, 1.32], [1.09, 0.76, 1.96], [1.09, 3.11, 26.73], [-0.12, 5.99, 26.88], [3.6, 1.86, 27.32], [1.19, 0.91, 28.02], [2.4, 4.92, 28.02], [4.85, 6.03, 0.62], [7.09, 2.71, 0.8], [7.17, 7.12, 0.99], [4.74, 3.61, 1.32], [5.85, 0.76, 1.96], [5.85, 3.11, 26.73], [4.64, 5.99, 26.88], [8.36, 1.86, 27.32], [5.94, 0.91, 28.02], [7.16, 4.92, 28.02], [2.35, 4.86, 2.13], [3.52, 1.89, 2.76], [0.03, 5.92, 3.01], [1.17, 3.06, 3.5], [2.38, 7.05, 3.66], [3.53, 4.15, 4.29], [1.12, 0.71, 4.49], [1.17, 5.3, 5.11], [3.57, 1.8, 5.26], [3.6, 6.41, 5.83], [1.17, 2.94, 6.04], [2.35, 0.03, 6.62], [3.53, 4.1, 6.83], [-0.06, 1.18, 7.4], [1.22, 5.19, 7.6], [2.4, 2.29, 8.16], [3.56, 6.35, 8.37], [-0.0, 3.42, 8.97], [2.32, -0.02, 9.16], [2.34, 4.59, 9.79], [0.03, 1.06, 9.91], [0.05, 5.68, 10.47], [2.36, 2.23, 10.7], [2.41, 6.8, 11.29], [-0.03, 3.41, 11.54], [1.18, 0.45, 12.09], [2.5, 4.4, 12.41], [3.74, 1.51, 12.61], [-0.07, 5.6, 13.02], [2.34, 6.64, 13.72], [1.2, 2.6, 13.75], [3.6, 1.47, 14.88], [1.35, 4.8, 15.03], [1.17, 0.4, 15.25], [3.63, 3.86, 15.67], [2.52, 6.79, 16.2], [1.29, 2.66, 16.41], [0.2, 5.6, 17.12], [3.58, 1.62, 17.3], [2.43, 4.48, 17.8], [1.24, 0.48, 17.94], [0.09, 3.37, 18.6], [2.49, 6.82, 18.77], [2.44, 2.21, 19.42], [0.03, 5.71, 19.59], [0.03, 1.1, 20.12], [2.44, 4.58, 20.34], [1.26, 7.48, 20.91], [0.08, 3.41, 21.14], [3.66, 6.34, 21.71], [2.39, 2.32, 21.91], [1.21, 5.22, 22.46], [0.04, 1.16, 22.66], [3.61, 4.08, 23.27], [1.28, 7.52, 23.45], [1.25, 2.91, 24.08], [3.58, 6.44, 24.22], [3.56, 1.8, 24.79], [1.25, 5.26, 24.99], [1.2, 0.7, 25.59], [3.62, 4.06, 25.84], [2.4, 7.06, 26.38], [7.1, 4.87, 2.13], [8.28, 1.89, 2.76], [4.79, 5.92, 3.01], [5.93, 3.06, 3.5], [7.13, 7.05, 3.66], [8.29, 4.15, 4.29], [5.88, 0.71, 4.49], [5.93, 5.3, 5.11], [8.32, 1.8, 5.26], [8.35, 6.41, 5.82], [5.93, 2.94, 6.03], [7.1, 0.03, 6.61], [8.29, 4.1, 6.83], [4.7, 1.18, 7.4], [5.96, 5.2, 7.59], [7.16, 2.29, 8.14], [8.32, 6.35, 8.36], [4.75, 3.43, 8.97], [7.08, -0.02, 9.15], [7.11, 4.58, 9.74], [4.78, 1.06, 9.91], [4.79, 5.7, 10.49], [7.12, 2.23, 10.66], [7.14, 6.8, 11.28], [4.74, 3.44, 11.54], [5.97, 0.43, 12.06], [7.17, 4.37, 12.25], [8.44, 1.5, 12.6], [4.73, 5.61, 13.03], [6.92, 6.73, 13.73], [5.98, 2.58, 13.76], [8.38, 1.59, 14.87], [5.89, 4.79, 15.09], [6.07, 0.6, 15.45], [8.39, 4.06, 15.59], [7.32, 6.75, 16.27], [6.04, 2.75, 16.47], [4.82, 5.64, 17.06], [8.35, 1.6, 17.3], [7.23, 4.49, 17.81], [6.0, 0.48, 17.98], [4.83, 3.38, 18.61], [7.24, 6.82, 18.81], [7.21, 2.22, 19.41], [4.8, 5.73, 19.57], [4.77, 1.11, 20.14], [7.2, 4.58, 20.34], [6.02, 7.48, 20.93], [4.84, 3.42, 21.14], [8.41, 6.33, 21.72], [7.14, 2.31, 21.9], [5.96, 5.22, 22.46], [4.79, 1.16, 22.67], [8.37, 4.07, 23.27], [6.04, 7.52, 23.46], [6.01, 2.91, 24.08], [8.34, 6.44, 24.22], [8.32, 1.8, 24.79], [6.01, 5.26, 24.99], [5.96, 0.7, 25.59], [8.38, 4.06, 25.84], [7.16, 7.06, 26.38], [-1.23, 6.0, 14.57]], "top_of_the_easiest_route_A": [[0.09, 6.03, 0.62], [2.33, 2.71, 0.8], [2.41, 7.12, 0.99], [-0.02, 3.61, 1.32], [1.09, 0.76, 1.96], [1.09, 3.11, 26.73], [-0.12, 5.99, 26.88], [3.6, 1.86, 27.32], [1.19, 0.91, 28.02], [2.4, 4.92, 28.02], [4.85, 6.03, 0.62], [7.09, 2.71, 0.8], [7.17, 7.12, 0.99], [4.74, 3.61, 1.32], [5.85, 0.76, 1.96], [5.85, 3.11, 26.73], [4.64, 5.99, 26.88], [8.36, 1.86, 27.32], [5.94, 0.91, 28.02], [7.16, 4.92, 28.02], [2.35, 4.87, 2.13], [3.52, 1.89, 2.75], [0.03, 5.92, 3.01], [1.17, 3.07, 3.5], [2.38, 7.05, 3.66], [3.53, 4.16, 4.29], [1.12, 0.72, 4.49], [1.17, 5.32, 5.12], [3.56, 1.81, 5.25], [3.59, 6.43, 5.82], [1.17, 2.96, 6.03], [2.35, 0.05, 6.61], [3.53, 4.11, 6.83], [-0.05, 1.2, 7.41], [1.23, 5.21, 7.6], [2.39, 2.31, 8.15], [3.57, 6.37, 8.37], [-0.0, 3.45, 8.98], [2.3, -0.0, 9.15], [2.36, 4.63, 9.79], [-0.01, 1.09, 9.93], [0.07, 5.7, 10.5], [2.35, 2.28, 10.67], [2.41, 6.84, 11.32], [0.05, 3.47, 11.54], [1.27, 0.4, 11.94], [2.42, 4.5, 12.44], [3.62, 1.51, 12.6], [-0.01, 5.73, 13.05], [3.38, 7.42, 13.79], [1.24, 2.6, 13.78], [3.56, 1.47, 14.88], [1.34, 4.91, 15.02], [1.36, 0.5, 15.5], [3.65, 3.87, 15.64], [2.54, 6.78, 16.24], [1.23, 2.74, 16.43], [0.12, 5.56, 17.1], [3.57, 1.58, 17.3], [2.46, 4.46, 17.81], [1.24, 0.46, 18.01], [0.09, 3.36, 18.63], [2.5, 6.79, 18.8], [2.45, 2.2, 19.42], [0.04, 5.71, 19.57], [0.02, 1.09, 20.15], [2.44, 4.56, 20.34], [1.26, 7.46, 20.93], [0.08, 3.4, 21.15], [3.67, 6.31, 21.71], [2.39, 2.3, 21.91], [1.21, 5.21, 22.46], [0.04, 1.14, 22.68], [3.61, 4.06, 23.27], [1.28, 7.51, 23.46], [1.25, 2.9, 24.08], [3.58, 6.43, 24.22], [3.56, 1.8, 24.79], [1.25, 5.25, 24.99], [1.2, 0.7, 25.59], [3.62, 4.06, 25.84], [2.4, 7.06, 26.38], [7.1, 4.87, 2.13], [8.28, 1.89, 2.76], [4.79, 5.92, 3.01], [5.93, 3.07, 3.5], [7.14, 7.05, 3.66], [8.29, 4.16, 4.3], [5.88, 0.72, 4.49], [5.93, 5.32, 5.11], [8.33, 1.81, 5.26], [8.35, 6.42, 5.83], [5.93, 2.95, 6.03], [7.1, 0.05, 6.62], [8.29, 4.11, 6.84], [4.71, 1.18, 7.38], [5.98, 5.21, 7.6], [7.16, 2.31, 8.15], [8.32, 6.36, 8.37], [4.75, 3.45, 8.96], [7.09, -0.0, 9.17], [7.1, 4.6, 9.78], [4.69, 1.1, 9.83], [4.8, 5.68, 10.46], [7.13, 2.25, 10.69], [7.16, 6.81, 11.28], [4.74, 3.39, 11.54], [5.9, 0.43, 11.86], [7.27, 4.39, 12.43], [8.39, 1.82, 12.75], [4.79, 5.55, 12.96], [7.09, 6.55, 13.75], [5.96, 2.5, 13.72], [8.04, 1.55, 15.08], [6.0, 4.79, 15.05], [6.05, -0.06, 15.33], [8.41, 3.94, 15.58], [7.28, 6.75, 16.24], [6.02, 2.63, 16.38], [4.86, 5.61, 17.05], [8.4, 1.56, 17.4], [7.21, 4.43, 17.78], [5.99, 0.45, 17.96], [4.85, 3.34, 18.57], [7.25, 6.78, 18.78], [7.19, 2.2, 19.42], [4.8, 5.69, 19.56], [4.78, 1.07, 20.13], [7.2, 4.56, 20.34], [6.02, 7.46, 20.92], [4.84, 3.39, 21.13], [8.42, 6.32, 21.72], [7.15, 2.3, 21.91], [5.96, 5.2, 22.45], [4.79, 1.15, 22.67], [8.36, 4.07, 23.28], [6.04, 7.51, 23.46], [6.01, 2.9, 24.08], [8.34, 6.43, 24.22], [8.31, 1.8, 24.79], [6.01, 5.25, 24.99], [5.96, 0.7, 25.59], [8.38, 4.06, 25.84], [7.16, 7.06, 26.38], [0.16, 7.8, 13.62]]}, "notes_on_the_results": {"doubts": ["For O as an interstitial, at the boundary: its route along [1-10] passes a form with an atom on another element's site, and such routes weren't sought systematically."]}, "run_times": ["search for forms and paths on the learned potential PET-MAD, 3 runs (145 atoms): 77 to 7,078 s each on 16 vCPUs (AMD EPYC, AMD EPYC 9755).", "r²SCAN relaxations of forms, paths and saddles in the DFT code, 74 runs (97 to 145 atoms): 82 to 4,101 s each on 8 vCPUs (AMD EPYC, AMD EPYC 9755, Intel Xeon, Intel Xeon 6975P-C, Intel Xeon Platinum 8488C).", "search for forms and paths on the learned potential PET-MAD, 44 runs (97 to 145 atoms): 2 to 2,791 s each on 8 vCPUs (AMD EPYC, AMD EPYC 9755, Intel Xeon).", "r²SCAN relaxations of forms, paths and saddles in the DFT code, 62 runs (145 atoms): 8 to 110 s each on one H100.", "force constants on the learned potential PET-MAD, from which DFT's optimiser starts, 25 runs (145 atoms): 36 to 104 s each on 8 vCPUs (AMD EPYC, AMD EPYC 9755, Intel Xeon).", "r²SCAN single point, with a search for lower electronic states, in the DFT code, 18 runs (144 to 145 atoms): 37 to 58 s each on one H100.", "PBEsol stresses of the perfect crystal, for its lattice, in the DFT code (6 atoms): 76 s on 16 vCPUs (AMD EPYC).", "PBEsol single point, with a search for lower electronic states, in the DFT code, 5 runs (144 to 145 atoms): 24 to 32 s each on one H100.", "RPBE stresses of the perfect crystal, for its lattice, in the DFT code (6 atoms): 59 s on 16 vCPUs (AMD EPYC).", "RPBE single point, with a search for lower electronic states, in the DFT code, 5 runs (144 to 145 atoms): 22 to 38 s each on one H100.", "r²SCAN single point, with a search for lower electronic states, in the DFT code, 6 runs (96 to 97 atoms): 413 to 865 s each on 8 vCPUs (AMD EPYC, Intel Xeon).", "PBEsol single point, with a search for lower electronic states, in the DFT code, 4 runs (96 to 97 atoms): 175 to 594 s each on 8 vCPUs (AMD EPYC, Intel Xeon).", "RPBE single point, with a search for lower electronic states, in the DFT code, 4 runs (96 to 97 atoms): 171 to 741 s each on 8 vCPUs (AMD EPYC, Intel Xeon)."]}